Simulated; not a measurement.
{"property": "how strain changes a point defect's energies", "host": "4H-SiC", "formula": "SiC", "defect": "Sc on a site of Si paired with a vacancy of C", "symbol": "Sc_Si–v_C", "method": "Plane-wave PAW DFT, in a supercell of 400 sites with one k-point at Γ, Gaussian smearing of 0.01 eV and no symmetry, at 0 K and without vibrations, dispersion or spin–orbit coupling. Each charge starts from its own lowest site, structure and spin, which a search of many sites, rebonded shapes and random moves had found in r²SCAN and HSE06, without strain and with an older build. HSE06 relaxed the atoms to 0.005 eV/Å without strain, and to 0.01 at each strain of the series. DD-r²SCAN and r²SCAN each moved the atoms again, without strain. Each method has its own lattice and elastic constants, and its cutoff's middle is 390 eV in HSE06, 450 eV in DD-r²SCAN and 450 eV in r²SCAN. DD-r²SCAN is a dielectric-dependent global hybrid on r²SCAN, whose 15.1% of exact exchange is the inverse of r²SCAN's optical permittivity. G₀W₀ gives only the slope of the host's gap, on r²SCAN's orbitals and lattice and among 6×6×2 k-points. Each relaxed cell was searched for lower electronic states, with an open shell's net spin held. A strained one starts from the unstrained structure and magnetic order, so another form may come lower under strain. Dipoles come from the stress less the perfect supercell's, averaged over the defect's own symmetry. Charged formation energies have Kumagai and Oba's correction, with r²SCAN's static permittivity and its slope in the strain. Their dipoles take the band edge's own slope, in place of the program's estimated offset.", "known_error": "Against measurements, and as a share of their mean size, HSE06 missed the volumes of 12 dopants in Si, Ge, GaAs and diamond by 20% on average, the pressure shifts of 16 levels in Si, Ge, GaAs and InP by 19%, and the traceless dipoles of 6 defects in Si and diamond by 26%, with every clear sign right. Most of those levels' shifts are largely the band's own. No other host was checked, and so no oxide or nitride.", "definitions": "Strain and stress are positive in tension. The conventional cell's a lies along x and its b in the plane of x and y, and tensors are listed as xx, yy, zz, yz, xz and xy. The elastic dipole is minus the formation energy's slope in the strain, with the atoms' chemical potentials fixed. The relaxation volume is that energy's slope in the pressure, where 1 Å³ is 6.24 meV/GPa. It's the crystal's change of volume at a fixed number of sites. An atom's listed neighbours are only its nearest, and may leave out bonds that are over about a tenth longer. So these volumes and the series leave out the new site that a vacancy's atom may take elsewhere, which its formation volume and enthalpy would include. A charged defect's values depend on where its electrons go, and have the Fermi level tied to the valence band's top unless they name the conduction band. Where a strain splits either edge, dipoles and slopes take its mean, while the series takes the highest valence state and the lowest conduction one. Under biaxial strain the crystal is a film on the named plane with a free face, and under uniaxial stress a bar along the named direction with free sides, both by linear elasticity. Slopes are for the printed orientation under each equivalent plane or direction. The series takes at each sign the one that lowers the energy most, as if the defect could turn. Each charge is oriented and turned by itself, so the difference of two charges' printed slopes needn't be a level's. The values hold only for the printed form and its copies under the host's symmetry. Any form on an unlike site or along an unlike bond (basal instead of along c, or the reverse) wasn't strained, though it can lie close in energy and have slopes of the other sign.", "notes": ["At the charge -1: Another spin lay close in the search, so the spin is uncertain.", "By the search it can also take the charge -2, at which it wasn't strained."], "host_crystal": {"space_group": "P6_3mc", "a_b_c_Å": {"HSE06": [3.073, 3.073, 10.056], "DD-r²SCAN": [3.069, 3.069, 10.048], "r²SCAN": [3.078, 3.078, 10.077]}, "volume_per_atom_Å3": {"HSE06": 10.28, "DD-r²SCAN": 10.25, "r²SCAN": 10.33}, "bulk_modulus_GPa": {"HSE06": 233, "DD-r²SCAN": 235, "r²SCAN": 227}, "elastic_constants_in_HSE06_GPa": {"C11": 528, "C12": 115, "C13": 58, "C33": 577, "C44": 171, "C66": 207}, "band_gap_eV": {"HSE06": 3.15, "DD-r²SCAN": 3.51, "r²SCAN": 2.61}, "gap_under_pressure_meV_per_GPa": {"HSE06": 2.4, "DD-r²SCAN": 3.0, "r²SCAN": 2.2, "G₀W₀": 4.4}, "dipole_to_add_per_unit_charge_for_the_conduction_band_in_HSE06_eV": [-2.6, -2.6, 6.7, 0.0, 0.0, 0.0]}, "states": [{"charge": 1, "net_spin_μB": 0, "structure_in_HSE06": {"point_group_within_0.1_Å": "m", "in_words": "One Sc has 3 C at 2.11 to 2.16 Å and 5 Si at 2.97 to 3.04 Å, and lies 0.27 Å from a site of Si, which in the perfect crystal has 4 neighbours at a mean 1.88 Å. A site of C, which in the perfect crystal has 4 neighbours at a mean 1.88 Å, is empty, with 1 Sc at 1.63 Å and 3 Si at 2.00 to 2.03 Å from its middle.", "nearest_atoms_Å": ["Sc 0.68 -0.39 0.23", "Si -2.33 -0.53 0.41", "Si -0.71 2.28 0.41", "Si -0.73 0.42 -2.26", "C 0.87 -2.43 -0.27", "C 2.54 0.46 -0.27", "C 0.86 -0.50 2.38", "Si 0.86 -2.33 -2.11", "Si 2.45 0.42 -2.11"]}, "Bader_charges_and_volumes_in_HSE06": "Sc +1.75 e and 9.9 Å³; the perfect host's C -2.87 e and 16.3 Å³; the perfect host's Si +2.87 e and 4.3 Å³", "elastic_dipole_eV": {"HSE06": [11.8, 9.2, 0.8, -1.3, 2.2, -2.3], "DD-r²SCAN": [12.0, 9.4, 1.0, -1.3, 2.2, -2.2], "r²SCAN": [11.6, 9.2, 1.2, -1.2, 2.1, -2.1]}, "relaxation_volume_Å3": {"HSE06": 5.0, "DD-r²SCAN": 5.1, "r²SCAN": 5.1}, "relaxation_volume_with_the_Fermi_level_at_the_conduction_band_Å3": {"HSE06": 5.4, "DD-r²SCAN": 5.6, "r²SCAN": 5.5}, "slopes_of_the_formation_energy": {"meV_per_%_of_biaxial_strain": {"(0 0 1)": {"HSE06": -208, "DD-r²SCAN": -213, "r²SCAN": -206}}, "meV_per_%_of_strain_under_uniaxial_stress": {"[1 0 0], [0 1 0]": {"HSE06": -98, "DD-r²SCAN": -100, "r²SCAN": -97}, "[1 1 0]": {"HSE06": -51, "DD-r²SCAN": -54, "r²SCAN": -53}}}}, {"charge": 0, "net_spin_μB": 1, "structure_in_HSE06": {"point_group_within_0.04_Å": "m", "in_words": "One Sc has 3 C at 2.12 to 2.21 Å and 5 Si at 2.83 to 3.02 Å, and lies 0.35 Å from a site of Si, which in the perfect crystal has 4 neighbours at a mean 1.88 Å. A site of C, which in the perfect crystal has 4 neighbours at a mean 1.88 Å, is empty, with 1 Sc at 1.56 Å and 3 Si at 1.92 to 2.01 Å from its middle. The largest moments, in μB, are 0.27 on Si and 0.16 on Sc.", "nearest_atoms_Å": ["Sc 0.66 -0.38 0.19", "Si -2.25 -0.45 0.49", "Si -0.74 2.17 0.49", "Si -0.66 0.38 -2.20", "C 0.89 -2.44 -0.25", "C 2.56 0.45 -0.25", "C 0.86 -0.50 2.39", "Si 0.89 -2.34 -2.09", "Si 2.47 0.40 -2.09"]}, "Bader_charges_and_volumes_in_HSE06": "Sc +1.72 e and 9.8 Å³", "elastic_dipole_eV": {"HSE06": [8.1, 2.6, 10.2, 1.3, -2.2, -4.7], "DD-r²SCAN": [8.4, 3.0, 10.6, 1.3, -2.3, -4.7], "r²SCAN": [8.0, 3.0, 10.1, 1.2, -2.1, -4.3]}, "relaxation_volume_Å3": {"HSE06": 4.8, "DD-r²SCAN": 5.0, "r²SCAN": 5.0}, "slopes_of_the_formation_energy": {"meV_per_%_of_biaxial_strain": {"(0 0 1)": {"HSE06": -87, "DD-r²SCAN": -94, "r²SCAN": -93}}, "meV_per_%_of_strain_under_uniaxial_stress": {"[1 0 0], [0 1 0]": {"HSE06": -67, "DD-r²SCAN": -70, "r²SCAN": -67}, "[1 1 0]": {"HSE06": 31, "DD-r²SCAN": 28, "r²SCAN": 23}}}}, {"charge": -1, "net_spin_μB": 0, "structure_in_HSE06": {"point_group_within_0.1_Å": "m", "in_words": "One Sc has 3 C at 2.14 to 2.26 Å, 3 Si at 2.70 to 2.84 Å and 2 Si at 2.99 Å, and lies 0.42 Å from a site of Si, which in the perfect crystal has 4 neighbours at a mean 1.88 Å. A site of C, which in the perfect crystal has 4 neighbours at a mean 1.88 Å, is empty, with 1 Sc at 1.51 Å and 3 Si at 1.85 to 1.94 Å from its middle.", "nearest_atoms_Å": ["Sc 0.00 0.74 0.16", "Si -1.41 -1.70 0.55", "Si 1.41 -1.70 0.55", "Si 0.00 -0.71 -2.11", "C -1.67 2.01 -0.24", "C 1.67 2.01 -0.24", "C 0.00 0.99 2.41", "Si -1.56 1.96 -2.07", "Si 1.56 1.96 -2.07"]}, "Bader_charges_and_volumes_in_HSE06": "Sc +1.69 e and 9.7 Å³", "elastic_dipole_eV": {"HSE06": [-6.7, 8.2, 18.8, -5.5, 0.0, 0.0], "DD-r²SCAN": [-6.3, 8.6, 19.4, -5.7, 0.0, 0.0], "r²SCAN": [-6.0, 8.0, 18.6, -5.4, 0.0, 0.0]}, "relaxation_volume_Å3": {"HSE06": 4.7, "DD-r²SCAN": 5.0, "r²SCAN": 4.9}, "relaxation_volume_with_the_Fermi_level_at_the_conduction_band_Å3": {"HSE06": 4.3, "DD-r²SCAN": 4.5, "r²SCAN": 4.5}, "slopes_of_the_formation_energy": {"meV_per_%_of_biaxial_strain": {"(0 0 1)": {"HSE06": 22, "DD-r²SCAN": 12, "r²SCAN": 13}}, "meV_per_%_of_strain_under_uniaxial_stress": {"[1 0 0]": {"HSE06": 99, "DD-r²SCAN": 95, "r²SCAN": 90}, "[1 1 0], [0 1 0]": {"HSE06": -36, "DD-r²SCAN": -40, "r²SCAN": -37}}}}], "levels": [{"transition": "(+1/0)", "above_the_valence_band_eV": {"HSE06": 1.52, "DD-r²SCAN": 1.61, "r²SCAN": 1.12}, "growth_of_its_distance_from_the_valence_band_meV_per_GPa": {"HSE06": -1, "DD-r²SCAN": 0, "r²SCAN": -1}, "growth_of_its_distance_from_the_conduction_band_meV_per_GPa": {"HSE06": 3, "DD-r²SCAN": 3, "r²SCAN": 3}}, {"transition": "(0/-1)", "above_the_valence_band_eV": {"HSE06": 2.01, "DD-r²SCAN": 2.21, "r²SCAN": 1.67}, "growth_of_its_distance_from_the_valence_band_meV_per_GPa": {"HSE06": -1, "DD-r²SCAN": 0, "r²SCAN": -1}, "growth_of_its_distance_from_the_conduction_band_meV_per_GPa": {"HSE06": 3, "DD-r²SCAN": 3, "r²SCAN": 3}}], "agreement_of_the_methods": "Each of the defect's volumes and slopes has 3 methods. Of the 14 that aren't close to zero, they agree on every sign, and their range is a median 5% of the largest size.", "series_in_HSE06": {"hydrostatic_pressure": {"volume_change_%": [-1.5, 0.0, 1.5], "pressure_GPa": [3.6, 0.0, -3.38], "band_gap_eV": [3.154, 3.146, 3.137], "charge_+1": {"change_in_formation_energy_meV": [104, 0, -112], "the_same_at_the_conduction_band_meV": [112, 0, -121], "mean_distance_from_Sc_to_its_3_nearest_C_Å": [2.114, 2.124, 2.134], "mean_distance_from_an_empty_site_of_C_to_its_neighbours_Å": [1.895, 1.914, 1.933]}, "charge_0": {"change_in_formation_energy_meV": [101, 0, -109], "mean_distance_from_Sc_to_its_3_nearest_C_Å": [2.139, 2.15, 2.161], "mean_distance_from_an_empty_site_of_C_to_its_neighbours_Å": [1.834, 1.852, 1.869]}, "charge_-1": {"change_in_formation_energy_meV": [98, 0, -107], "mean_distance_from_Sc_to_its_3_nearest_C_Å": [2.165, 2.177, 2.189], "mean_distance_from_an_empty_site_of_C_to_its_neighbours_Å": [1.773, 1.789, 1.805]}, "(+1/0)_above_the_valence_band_eV": [1.521, 1.525, 1.528], "(0/-1)_above_the_valence_band_eV": [2.003, 2.005, 2.008]}, "biaxial_strain_on_(0 0 1)": {"strain_%": [-2.0, -1.0, 0.0, 1.0, 2.0], "stress_GPa": [-13.71, -6.58, 0.0, 6.06, 11.62], "volume_change_per_unit_strain": 1.8, "band_gap_eV": [2.986, 3.073, 3.146, 3.145, 3.042], "rise_of_the_valence_top_beyond_its_mean_slope_meV": [14, 3, 0, 62, 158], "charge_+1": {"change_in_formation_energy_meV": [377, 199, 0, -160, -311], "the_same_at_the_conduction_band_meV": [217, 126, 0, -160, -415], "mean_distance_from_Sc_to_its_3_nearest_C_Å": [2.1, 2.112, 2.124, 2.135, 2.147], "mean_distance_from_an_empty_site_of_C_to_its_neighbours_Å": [1.874, 1.894, 1.914, 1.936, 1.958]}, "charge_0": {"change_in_formation_energy_meV": [114, 72, 0, -102, -232], "mean_distance_from_Sc_to_its_3_nearest_C_Å": [2.122, 2.136, 2.15, 2.164, 2.178], "mean_distance_from_an_empty_site_of_C_to_its_neighbours_Å": [1.814, 1.832, 1.852, 1.872, 1.894]}, "charge_-1": {"change_in_formation_energy_meV": [-124, -42, 0, -56, -177], "mean_distance_from_Sc_to_its_3_nearest_C_Å": [2.145, 2.161, 2.177, 2.193, 2.209], "mean_distance_from_an_empty_site_of_C_to_its_neighbours_Å": [1.755, 1.771, 1.789, 1.808, 1.828]}, "(+1/0)_above_the_valence_band_eV": [1.262, 1.399, 1.525, 1.583, 1.604], "(0/-1)_above_the_valence_band_eV": [1.767, 1.891, 2.005, 2.051, 2.06]}, "uniaxial_stress_along_[1 0 0]_unless_another_is_named": {"strain_%": [-1.0, 0.0, 1.0], "stress_GPa": [-5.12, 0.0, 4.87], "volume_change_per_unit_strain": 0.71, "band_gap_eV": [3.04, 3.146, 3.068], "rise_of_the_valence_top_beyond_its_mean_slope_meV": [55, 0, 50], "charge_+1": {"direction": ["[1 1 0]", null, "[1 0 0]"], "change_in_formation_energy_meV": [91, 0, -54], "the_same_at_the_conduction_band_meV": [-15, 0, -132], "mean_distance_from_Sc_to_its_3_nearest_C_Å": [2.118, 2.124, 2.128], "mean_distance_from_an_empty_site_of_C_to_its_neighbours_Å": [1.902, 1.914, 1.921]}, "charge_0": {"direction": ["[1 1 0]", null, "[1 0 0]"], "change_in_formation_energy_meV": [-46, 0, -72], "mean_distance_from_Sc_to_its_3_nearest_C_Å": [2.144, 2.15, 2.155], "mean_distance_from_an_empty_site_of_C_to_its_neighbours_Å": [1.839, 1.852, 1.858]}, "charge_-1": {"direction": ["[1 0 0]", null, "[1 1 0]"], "change_in_formation_energy_meV": [-167, 0, -91], "mean_distance_from_Sc_to_its_3_nearest_C_Å": [2.17, 2.177, 2.183], "mean_distance_from_an_empty_site_of_C_to_its_neighbours_Å": [1.778, 1.789, 1.794]}, "(+1/0)_above_the_valence_band_eV": [1.388, 1.525, 1.507], "(0/-1)_above_the_valence_band_eV": [1.884, 2.005, 1.987]}}, "run_times": ["HSE06 relaxation and search for lower states of the perfect supercell, in the DFT code (400 atoms): 36 s on one H200.", "HSE06 relaxation and search for lower states, in the DFT code, 3 runs (399 atoms): 39 to 44 s each on one H100.", "HSE06 relaxations and searches for lower states under strain of the perfect supercell, in the DFT code, 3 runs (400 atoms): 63 to 113 s each on one H200.", "HSE06 relaxations and searches for lower states under strain of the perfect supercell, in the DFT code (400 atoms): 61 s on one H100.", "HSE06 relaxations and searches for lower states under strain, in the DFT code, 3 runs (399 atoms): 212 to 286 s each on one H100.", "DD-r²SCAN relaxation and search for lower states of the perfect supercell, in the DFT code (400 atoms): 45 s on one H100.", "DD-r²SCAN relaxation and search for lower states, in the DFT code, 3 runs (399 atoms): 53 to 56 s each on one H100.", "r²SCAN relaxation and search for lower states of the perfect supercell, in the DFT code (400 atoms): 122 s on 16 vCPUs (AMD EPYC).", "r²SCAN relaxation and search for lower states, in the DFT code, 3 runs (399 atoms): 304 to 364 s each on 16 vCPUs (AMD EPYC 9755, Intel Xeon 6975P-C)."]}